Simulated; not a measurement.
{"formula": "CoAuS2", "space_group": "R-3m", "property": "elastic stiffness", "method": {"name": "r²SCAN, from the stresses under strains of about 1% with the atoms relaxed, at 0 K", "program": "dft", "known_error": "In our tests of r²SCAN on semiconductors and insulators without moments, the bulk modulus was typically 6% from the measured one (167 crystals), and the shear modulus 4%, mostly too high (57)."}, "notes": ["The constants are the independent ones, in Voigt's notation, with x along a and y in the plane of a and b.", "The first three moduli are a polycrystal's, as Hill's means of Reuss's and Voigt's bounds, and they give the sound speeds and the Debye temperature. The hydrostatic bulk modulus is a single crystal's, in the limit of zero pressure. The minimum conductivity is Cahill's estimate of what vibrations alone would carry in the same solid fully disordered, at high temperature, and isn't the crystal's.", "An elastically stable crystal can still have unstable vibrations.", "The values leave out spin–orbit coupling.", "The remaining notes are on the crystal's structure and ground state.", "With spin–orbit coupling a gap in r²SCAN is usually too narrow, so it needn't be nearer the real one than the gap without."], "caution": "Some of these results are doubtful; see the notes after them.", "structure": {"cell": {"a": 3.358, "c": 20.704}, "sites": [["Co", "3a", 0, 0, 0], ["Au", "3b", 0, 0, 0.5], ["S", "6c", 0, 0, 0.3883]], "relaxed_in": "r²SCAN", "starting_structure": "a guess, made by putting other elements into a known structure and scaling its cell"}, "values": {"bulk_modulus_GPa": 117, "shear_modulus_GPa": 48.6, "young_modulus_GPa": 128, "poisson_ratio": 0.32, "elastically_stable": true, "elastic_constants_GPa": {"C11": 173, "C12": 56.4, "C13": 72.3, "C33": 366, "C44": 25.8, "C14": -0.9}, "density_g_per_cm3": 7.89, "hydrostatic_bulk_modulus_GPa": 109, "bulk_modulus_bounds_GPa": [109, 124], "shear_modulus_bounds_GPa": [41.1, 56.1], "universal_anisotropy_index": 2.0, "bulk_over_shear_modulus": 2.4, "young_moduli_along_x_y_z_GPa": [148, 148, 320], "linear_compressibilities_along_x_y_z_per_TPa": [3.99, 3.99, 1.16], "longitudinal_sound_speed_km_per_s": 4.8, "transverse_sound_speed_km_per_s": 2.48, "mean_sound_speed_km_per_s": 2.78, "debye_temperature_K": 323, "minimum_lattice_thermal_conductivity_W_per_m_K": 0.83}, "ground_state": {"method": "r²SCAN", "program": "dft", "energy_above_hull_meV_per_atom": 0, "magnetic_order": "none"}, "notes_on_the_results": {"notes": ["The crystal is so anisotropic that its polycrystal's shear modulus, and what follows from that, is only a rough guide.", "The remaining notes are on the crystal's structure and ground state.", "The crystal's relaxation began in space group P2_1/m with 8 atoms in the primitive cell, and ended within 0.03 Å of the higher symmetry of space group R-3m.", "At its size, the gap in r²SCAN is typically 20 to 40% too narrow, by our tests, and can be under half the real one."]}, "run_times": {"this_property": ["r²SCAN relaxation in a fixed cell for the elastic constants, 4 runs (4 atoms, 800 k-points, 3 steps): 6 to 12 s each on 16 vCPUs, summing to 41 s.", "r²SCAN relaxation in a fixed cell for the elastic constants (4 atoms, 800 k-points, 1 step): 8 s on 4 vCPUs (Intel Xeon).", "Together these used 11 vCPU-minutes."]}}